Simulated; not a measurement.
{"property": "local vibrational modes of a defect", "host": "α-quartz SiO₂", "formula": "SiO2", "defect": "C on a site of Si paired with Ge on a site of Si", "symbol": "C_Si–Ge_Si", "charge": "0", "space_group_of_the_host": "P3_221", "series": ["Local modes of C on a site of Si paired with another defect, in α-quartz SiO₂", "Local modes of C_Si–Ge_Si in α-quartz SiO₂, by charge", "Local modes of C_Si–Ge_Si(0) across hosts"], "method": "Every value is calculated by DFT, and not measured, in the plane-wave PAW program VASP 6.6.1, and is in the meta-GGA r²SCAN unless it's under another method's name. The cell has 72 sites, on the lattice of r²SCAN in our DFT code, with one mean-value k-point, a cutoff of 500 eV and the PAW files C_GW_new, Ge_d, O_GW_new and Si. Each run began with a rough one in PBEsol. The form and spin that it starts from were the lowest at this charge in HSE06, in a search of many sites, shapes and spins in our DFT code, on an earlier build, in which this charge is stable for some Fermi levels. That leaves out states whose carrier spreads into the host's bands. Such a search misses a lower form in about 4% of cases. r²SCAN relaxed that start, and moved the light atom (C#1) by ±0.02 Å along three axes. The other force constants began as the perfect supercell's in r²SCAN, with guessed springs for new bonds. Those that a local mode needs were then calculated, by further moves along it, until at least 95% of it lay along calculated moves. That analysis is by our own code. To compare methods, the screened hybrid HSE06 and the GGAs PBEsol and RPBE were each set to relax the defect in that cell, and to move it there along the highest of those modes, up to three (only the highest of a degenerate set), allowing for a small change in their shape. All keep that one lattice. Each method's own would change its values. There is no dispersion term, spin–orbit coupling, temperature or zero-point expansion of the lattice.", "lab_check": "For modes of heavier atoms, r²SCAN passed a check against 45 measured lines in semiconductors, with none in an oxide. It found no mode for one. Its harmonic values of the rest were 2.0% off on average and 9% at worst, and its changes between defects in one host were 8% off, with the right sign in 269 of the 270 that were over 3%. HSE06 was about 2% off, and PBEsol and RPBE 3 to 4% too low. Over both H and heavier atoms, 45 isotope shifts were 4.6% off. Most of the measured lines were read in abstracts, reviews and tables, and no mode in a gap of the host's bands was among them.", "known_error": "In 95 defects in oxides, nitrides and other crystals with wide gaps, a cell of about twice this size changed local modes by 0.5% on average and 2.6% at most, but for one that relaxed otherwise. A 2×2×2 k-mesh changed those of about 120 defects by 0.2% on average and 3% at most. Harder PAW files at 950 eV changed 115 defects' modes by 0.5% on average and 7% at most. Moving every atom changed three defects' by at most 0.2%. A mode near a band's edge can count as local in one cell and not in another, and one can be missed if it's weakly localised, above all in a gap, or if it lies mostly on a displaced neighbour. Under 1,000 cm⁻¹ HSE06's values, which come from its forces, are now and then rough. ", "definitions": "A local mode here lies outside the perfect crystal's phonon bands (over 1% above their top, or in a gap and 2.5% clear of them), and has at least 30% of its kinetic energy on the light atoms and their neighbours. The defect's other atoms may have modes of their own, which are given apart, and only where they were calculated and lie over 2% above the bands. The point group is that of the atoms within about 3 Å of the defect, to 0.05 Å. Modes that it makes degenerate are given as one, at their mean, since the cell's shape and its k-points can split them, and can lower the point group too. Wavenumbers are harmonic unless they're called anharmonic, and are for each element's commonest isotope. Whether a mode shows in infrared absorption or Raman scattering isn't calculated. A light atom's force constants and own wavenumbers are with every other atom held, along its three principal axes, and aren't lines of a spectrum. Its quartiles are those of the wavenumbers among which its kinetic energy along that axis is shared once all atoms move. Inside the host's bands these are rough, since they rest mostly on the perfect crystal's force constants, and are no sharp lines. A small v is a vacancy.", "structure_in_r²SCAN": {"shape": "One Ge lies on a 4-fold site of Si, with 4 O at 1.73 to 1.76 Å. One C lies on a 4-fold site of Si, with 4 O at 1.38 to 1.40 Å. Those two atoms are 2.89 Å apart.", "point_group": "C1", "atoms_Å": {"C#1": "0.000 0.000 0.000", "O#2": "-0.776 -1.072 -0.408", "O#3": "-0.851 1.013 0.410", "O#4": "0.807 0.425 -1.056", "O#5": "0.818 -0.353 1.086", "Ge#6": "1.338 -1.924 1.697", "Si#7": "1.315 1.859 -1.675", "Si#8": "-0.967 -2.144 -1.635", "Si#9": "-1.013 2.060 1.663", "O#10": "-2.128 1.552 2.725"}, "largest_force_left_eV/Å": 0.009}, "electrons_in_r²SCAN": {"net_spin_μB": 0, "least_gap_within_one_spin_at_the_k_point_eV": 6.38, "energies_of_other_net_spins_above_it_unrelaxed_eV": {"2 μB": 6.42}}, "top_of_the_host's_phonon_bands_in_r²SCAN": "1226 cm⁻¹, from the force constants of a perfect cell of 144 sites. Those lack the long-range field of the longest longitudinal optical waves, which may lie higher, or in a gap. Without that field a gap among the optical bands can also close, and a mode in it then isn't listed.", "local_modes": [{"r²SCAN_wavenumber_cm⁻¹": 1029, "degeneracy": 1, "lies": "in the gap between the host's phonon bands, from 861 to 1062 cm⁻¹", "shares_of_its_kinetic_energy": {"C#1": 0.4, "O#10": 0.1, "O#2": 0.07, "O#3": 0.05}, "moves_for_a_longest_of_1": {"C#1": "0.01 0.91 0.41", "O#2": "-0.12 -0.30 -0.18", "O#3": "0.11 -0.23 -0.14", "O#4": "-0.03 -0.14 -0.02", "O#5": "0.01 -0.12 -0.05", "Si#8": "0.07 -0.03 0.06", "Si#9": "-0.06 -0.04 0.04", "O#10": "0.37 0.04 -0.25"}, "changes_of_bonds_with_those_moves": {"C#1–O#2": 1.18, "C#1–O#3": -1.06}, "direction_of_C#1's_move": "66° from the c axis", "isotopes_in_r²SCAN": [{"change": "¹³C in place of ¹²C at C#1", "no_value": "It then mixes with other modes, or no longer counts as local."}], "by_method_cm⁻¹": {"r²SCAN": 1029, "HSE06": 1060, "PBEsol": 1012, "RPBE": 983}, "methods'_range_as_%_of_their_mean": 7.6}, {"r²SCAN_wavenumber_cm⁻¹": 1004, "degeneracy": 1, "lies": "in the gap between the host's phonon bands, from 861 to 1062 cm⁻¹", "shares_of_its_kinetic_energy": {"C#1": 0.39, "O#4": 0.16, "O#3": 0.06, "O#10": 0.03, "O#5": 0.03}, "moves_for_a_longest_of_1": {"C#1": "-0.95 -0.01 0.30", "O#2": "0.14 0.12 0.06", "O#3": "0.22 -0.21 -0.15", "O#4": "0.31 0.30 -0.35", "O#5": "0.17 -0.10 0.13", "Si#7": "-0.09 -0.07 0.05", "O#10": "0.21 0.04 -0.14"}, "changes_of_bonds_with_those_moves": {"C#1–O#2": -0.64, "C#1–O#3": -1.0, "C#1–O#4": 1.32, "C#1–O#5": 0.54}, "direction_of_C#1's_move": "72° from the c axis", "isotopes_in_r²SCAN": [{"change": "¹³C in place of ¹²C at C#1", "wavenumber_cm⁻¹": 987, "shift_cm⁻¹": -16.3}, {"change": "¹⁸O in place of ¹⁶O at O#4", "no_value": "It then mixes with other modes, or no longer counts as local."}], "by_method_cm⁻¹": {"r²SCAN": 1004, "HSE06": 1054, "PBEsol": 992, "RPBE": 954}, "methods'_range_as_%_of_their_mean": 9.9}, {"r²SCAN_wavenumber_cm⁻¹": 963, "degeneracy": 1, "lies": "in the gap between the host's phonon bands, from 861 to 1062 cm⁻¹", "shares_of_its_kinetic_energy": {"C#1": 0.54, "O#5": 0.09, "O#2": 0.03}, "moves_for_a_longest_of_1": {"C#1": "-0.36 0.44 -0.82", "O#2": "0.10 0.06 0.18", "O#3": "0.03 0.00 0.16", "O#4": "-0.01 -0.09 0.13", "O#5": "0.17 -0.20 0.26", "Si#7": "0.01 -0.04 0.04", "Si#9": "0.00 -0.04 -0.05"}, "changes_of_bonds_with_those_moves": {"C#1–O#2": -0.26, "C#1–O#3": -0.27, "C#1–O#4": -0.68, "C#1–O#5": 1.3}, "direction_of_C#1's_move": "35° from the c axis", "isotopes_in_r²SCAN": [{"change": "¹³C in place of ¹²C at C#1", "wavenumber_cm⁻¹": 942, "shift_cm⁻¹": -20.5}], "by_method_cm⁻¹": {"r²SCAN": 963, "HSE06": 1011, "PBEsol": 947, "RPBE": 918}, "methods'_range_as_%_of_their_mean": 9.7}, {"r²SCAN_wavenumber_cm⁻¹": 934, "degeneracy": 1, "lies": "in the gap between the host's phonon bands, from 861 to 1062 cm⁻¹", "shares_of_its_kinetic_energy": {"O#4": 0.27, "C#1": 0.2, "Si#7": 0.15, "O#3": 0.12, "O#2": 0.09, "Si#9": 0.06, "O#5": 0.03, "Si#8": 0.03}, "moves_for_a_longest_of_1": {"C#1": "0.92 0.20 -0.32", "O#2": "-0.27 0.22 0.46", "O#3": "-0.08 -0.52 -0.42", "O#4": "0.21 0.85 -0.48", "O#5": "-0.13 -0.22 0.23", "Si#7": "-0.18 -0.47 0.25", "Si#8": "0.01 -0.15 -0.19", "Si#9": "-0.04 0.23 0.26"}, "changes_of_bonds_with_those_moves": {"C#1–O#2": 0.42}, "direction_of_C#1's_move": "71° from the c axis", "isotopes_in_r²SCAN": [{"change": "¹³C in place of ¹²C at C#1", "wavenumber_cm⁻¹": 924, "shift_cm⁻¹": -9.7}]}, {"r²SCAN_wavenumber_cm⁻¹": 908, "degeneracy": 1, "lies": "in the gap between the host's phonon bands, from 861 to 1062 cm⁻¹, but so near them that the longest longitudinal optical waves, which the cell lacks, may reach it", "shares_of_its_kinetic_energy": {"O#2": 0.25, "O#3": 0.21, "Si#8": 0.16, "C#1": 0.14, "Si#9": 0.11, "O#5": 0.05, "O#4": 0.04}, "moves_for_a_longest_of_1": {"C#1": "-0.20 -0.50 -0.65", "O#2": "-0.34 -0.69 -0.64", "O#3": "0.46 -0.58 -0.53", "O#4": "-0.13 0.19 0.33", "O#5": "0.09 0.42 0.15", "Si#7": "0.06 -0.02 -0.05", "Si#8": "0.11 0.42 0.41", "Si#9": "-0.11 0.34 0.34"}, "changes_of_bonds_with_those_moves": {"C#1–O#2": 0.22, "C#1–O#3": -0.43, "C#1–O#4": -0.49, "C#1–O#5": 0.56}, "isotopes_in_r²SCAN": [{"change": "¹³C in place of ¹²C at C#1", "wavenumber_cm⁻¹": 901, "shift_cm⁻¹": -6.2}]}], "light_atoms_in_r²SCAN": [{"atom": "C#1", "neighbours_Å": {"O#2": 1.384, "O#3": 1.385, "O#4": 1.395, "O#5": 1.404}, "principal_axes": [{"axis": "0.01 0.95 0.32", "force_constant_eV/Å²": 42.4, "own_wavenumber_cm⁻¹": 980, "quartiles_cm⁻¹": [910, 1030, 1070]}, {"axis": "0.77 0.20 -0.61", "force_constant_eV/Å²": 37.9, "own_wavenumber_cm⁻¹": 927, "quartiles_cm⁻¹": [930, 1000, 1000]}, {"axis": "-0.64 0.25 -0.73", "force_constant_eV/Å²": 36.5, "own_wavenumber_cm⁻¹": 909, "quartiles_cm⁻¹": [910, 960, 960]}]}], "bonds_by_method_Å": {"mean from C#1 to O#2, O#3, O#4 and O#5": {"r²SCAN": 1.392, "HSE06": 1.384, "PBEsol": 1.394, "RPBE": 1.407}}, "host_crystal": {"primitive_cell_Å": ["4.9192 0.0000 0.0000", "-2.4596 4.2602 0.0000", "0.0000 0.0000 5.4160"], "supercell_matrices": {"72 sites": [[-1, -2, -1], [1, 2, -1], [2, 0, -1]]}}, "run_times": ["r²SCAN relaxation, force constants and local modes, in VASP, in the small cell (72 atoms): 3,496 s on 16 vCPUs (AMD EPYC).", "HSE06 relaxation and displacements, in VASP, in the small cell (72 atoms): 3,022 s on 16 vCPUs (AMD EPYC).", "PBEsol relaxation and displacements, in VASP, in the small cell (72 atoms): 1,448 s on 16 vCPUs (Intel Xeon).", "RPBE relaxation and displacements, in VASP, in the small cell (72 atoms): 606 s on 16 vCPUs (AMD EPYC).", "r²SCAN single point at another spin, in VASP, in the small cell (72 atoms): 180 s on 16 vCPUs (AMD EPYC)."]}